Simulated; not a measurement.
{"formula": "TlSbB2O6", "space_group": "Cc", "property": "effective masses", "method": {"name": "r²SCAN without spin–orbit coupling or phonons, as the bare bands' conductivity masses, averaged over each edge's carriers at 300 K", "program": "The DFT code and BoltzTraP2 26.3.1", "known_error": "We have no test on bands as narrow as its holes', whose masses depend strongly on the functional, and whose real carriers often hop as small polarons, while in our tests the electrons' masses of 12 semiconductors were 8% off HSE06's."}, "notes": ["A carrier's mass is the harmonic mean over directions.", "The distance to the next band is the least at one k-point, among the states within 0.1 eV of the edge.", "The remaining notes are on the crystal's structure and ground state.", "The gap in r²SCAN is typically 20 to 30% too narrow, by our tests."], "structure": {"cell": {"a": 11.625, "b": 7.185, "c": 7.426, "beta": 124.56}, "sites": [["Tl", "4a", 0, 0.0099, 0], ["Sb", "4a", 0.0933, 0.4857, 0.8306], ["B", "4a", 0.295, 0.1349, -0.0008], ["B", "4a", 0.3257, 0.2051, 0.5864], ["O", "4a", 0.0942, 0.4172, 0.0854], ["O", "4a", 0.1976, 0.2594, 0.8565], ["O", "4a", 0.2493, 0.0501, 0.4677], ["O", "4a", 0.2697, 0.3783, 0.5309], ["O", "4a", 0.4288, 0.1841, 0.1527], ["O", "4a", 0.4614, 0.1941, 0.7643]], "relaxed_in": "r²SCAN", "starting_structure": "a guess, made by putting other elements into another crystal's structure, and relaxing or resizing it with learned potentials"}, "values": {"electron_mass_mₑ": 1.3, "electron_masses_by_direction_mₑ": {"along c": 0.75, "normal to the bc plane": 1.2, "along b": 4.6}, "electron_density_of_states_mass_mₑ": 2.1, "effective_density_of_conduction_states_at_300_K_per_cm3": 7.6e+19, "conduction_bottom_at": "Γ", "distance_to_the_next_conduction_band_eV": 1.38, "hole_mass_mₑ": 4.4, "hole_masses_by_direction_mₑ": {"along b": 3.1, "at 16° from a": 4.8, "at 16° from the normal to the ab plane": 6.7}, "hole_density_of_states_mass_mₑ": 6.7, "effective_density_of_valence_states_at_300_K_per_cm3": 4.3e+20, "valence_top_at": "Γ", "distance_to_the_next_valence_band_eV": 0.09}, "ground_state": {"method": "r²SCAN", "program": "dft", "energy_above_hull_meV_per_atom": 2, "magnetic_order": "none"}, "run_times": {"this_property": ["r²SCAN single point with band energies, 5 runs (20 atoms, 45 k-points): from 13 s (bands at 68 k-points) to 93 s (bands at 320 k-points) on 16 vCPUs (Intel Xeon), summing to 3.6 min.", "r²SCAN single point with band energies (20 atoms, 45 k-points, bands at 1 k-point): 13 s on 4 vCPUs (Intel Xeon).", "BoltzTraP2, band interpolation and Boltzmann transport (20 atoms, 5 bands, 591 irreducible k-points): 5 s on 4 vCPUs (AMD EPYC).", "Together these used 60 vCPU-minutes."]}}